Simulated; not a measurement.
{"material": "Pnma GeS(001) on I-43d Bi₄Ge₃O₁₂(100)", "family": "junctions of semiconductors and insulators", "design": {"substrate": "Bi4Ge3O12", "film": "GeS", "fit": 1}, "method": "One abrupt interface between two stoichiometric slabs in vacuum, at 0 K, with the film strained to the substrate. Indices are on the axes of each space group's standard setting. Each crystal was relaxed beforehand in r²SCAN+rVV10 in VASP. The learned potential PET-MAD ranked its faces and endings, and with D3 chose the arrangement, and but for magnetic metals and some other magnets set the film's thinning and inner displacements and each slab's far face, which DFT holds as they are. r²SCAN+rVV10 in our DFT code (PAW, 480 eV, dipole correction) relaxed up to 6 Å on each side of the interface, and the same atoms of each slab alone, for up to three pairs of endings. The values are those of the pair with the highest work of separation less the cost of its two cuts, which is the potential's less what the bare slabs gain in DFT. Band edges are those of the unstrained bulk crystals in HSE06, plus any spin–orbit shift from r²SCAN in VASP, lined up by the atoms' potentials in each slab's middle, and followed to the interface along any field there.", "check_against_measurements": {"summary": "The valence offsets were compared with published measurements on 103 pairs, whatever face was measured, and the conduction offsets on 40, many of them derived from measured gaps. They were 0.91 and 0.93 eV off (root mean square). Half of the valence offsets were within 0.38 eV, but 19 missed by over 1 eV, and the worst by 3.9 eV. Sorted afterwards, those with a face that is said to be made neutral by a partly filled plane, or with a warning of a field, did no better than predicting no change, and those with a gap of over 6 eV were about 1.2 eV off. The work and the dipole are unchecked. About a fifth of the library was added after this comparison: most of its magnets, ordered alloys and semimetals, every crystal of over 24 atoms, and those with Pr, Nd or a noble gas.", "properties": {"valence offset": {"bar": "missed, with a mean error in a change of 0.92 eV, against a bar of 0.35 and 1.76 for predicting no change", "least_change_taken_as_resolved": "0.95 eV"}, "conduction offset": {"bar": "missed, with a mean error in a change of 0.70 eV, against a bar of 0.35 and 1.42 for predicting no change", "least_change_taken_as_resolved": "0.95 eV"}}}, "warnings": ["Only those faces of Bi₄Ge₃O₁₂ that have small cells were tried, so it may have one of lower energy.", "Nothing tests how far the two crystals would react in time, or whether this interface could be grown. Other faces, endings or oxygen contents can give very different values."], "caution": "Some of these results are doubtful; see the notes after them.", "substrate": {"formula": "Bi4Ge3O12", "space_group": "I-43d", "lattice_lengths_A": [10.468, 10.468, 10.468], "face": "(100)", "cells_in_the_ending": 1, "outer_planes_before_relaxing": "O, Ge at 1.3 Å, O₂ at 1.7 Å, Bi₂O₂ at 2.1 Å (the cut goes through a plane of GeO₄, and leaves it partly filled, with O)", "on_the_relaxed_bare_face": "each element's outermost atom lies at a depth of 0.0 Å for O, 1.6 Å for Ge and 2.6 Å for Bi", "r2scan_rvv10_gap_without_spin_orbit_coupling_eV": 4.15, "spin_orbit_coupling_included": true, "bare_ionisation_energy_eV": 8.37}, "film": {"formula": "GeS", "space_group": "Pnma", "lattice_lengths_A": [10.519, 3.602, 4.409], "face": "(001)", "cells_in_the_ending": 1, "outer_planes_before_relaxing": "Ge, S₂ at 1.6 Å, Ge at 2.2 Å", "on_the_relaxed_bare_face": "each element's outermost atom lies at a depth of 0.0 Å for Ge and 1.2 Å for S", "note": "The lattice lengths are the unstrained crystal's, and the bare levels the strained film's.", "r2scan_rvv10_gap_without_spin_orbit_coupling_eV": 1.3, "spin_orbit_coupling_included": true, "bare_ionisation_energy_eV": 5.13}, "fit": "3 cells of GeS(001) on 1 of Bi₄Ge₃O₁₂(100), with [100] along [001], in 109.6 Å² and 253 atoms; the film is strained by −0.5% and −3.1% in the plane and +2.5% along its normal", "values": {"valence_offset_eV": 2.84, "work_of_separation_J_per_m2": 0.76, "shortest_distance_across_A": 1.84, "interface_dipole_eV": -0.4, "alignment": "between types I and II, as the two conduction edges are nearly level"}, "standard_errors": {}, "definitions": {"valence_offset_eV": "The film's valence edge less the substrate's.", "work_of_separation_J_per_m2": "The energy to part the interface into two relaxed slabs, with the film still strained.", "shortest_distance_across_A": "The shortest distance between an atom of the substrate and one of the film.", "interface_dipole_eV": "How far joining raises the film's levels against the substrate's, from where a common vacuum level puts them."}, "search": ["the learned potential PET-MAD, with D3's dispersion, relaxed 32 placings, and has a work of separation of 0.72 J/m² for this one", "Bi₄Ge₃O₁₂ ends, before relaxing and in one cell of its face, in O, Ge at 1.3 Å, O₂ at 1.7 Å, Bi₂O₂ at 2.1 Å (the cut goes through a plane of GeO₄, and leaves it partly filled, with O)", "GeS ends, before relaxing and in one cell of its face, in Ge, S₂ at 1.6 Å, Ge at 2.2 Å"], "bonding": "shortest distance across 1.84 Å (Ge–O, the film's atom first); contacts within 1.17 times their covalent radii and 0.7 Å of both atoms' shortest: Ge–O 2.7 per nm² at 1.84–1.92 Å, S–Ge 0.9 per nm² at 2.22 Å", "structure": {"cell_A": [[10.468, 0.0, 0.0], [0.0, 10.468, 0.0], [0.0, 0.0, 57.6]], "symbols": "O Ge O O O O Bi Bi Ge O O O Bi Bi O O O O Ge Ge O O O O Bi Bi Ge O O O O Bi Bi O O O O Ge Ge O O O O Bi Bi Ge O O O O Bi Bi O O O O Ge Ge O O O O Bi Bi Ge O O O O Bi Bi O O O O Ge Ge O O O O Bi Bi Ge O O O O Bi Bi O O O O Ge Ge O O O O Bi Bi Ge O O O O Bi Bi O O O O Ge Ge O O O O Bi Bi Ge O O O Bi Bi O O O O Ge O Ge S S Ge Ge S S Ge Ge S S Ge Ge S S Ge Ge S S Ge Ge S S Ge Ge S S Ge Ge S S Ge Ge S S Ge Ge S S Ge Ge S S Ge Ge S S Ge Ge S S Ge Ge S S Ge Ge S S Ge Ge S S Ge Ge S S Ge Ge S S Ge Ge S S Ge Ge S S Ge Ge S S Ge Ge S S Ge Ge S S Ge Ge S S Ge Ge S S Ge Ge S S Ge Ge S S Ge Ge S S Ge Ge S S Ge Ge S S Ge", "substrate_atoms": 133, "positions_from_the_learned_potential_A": [[9.67, 2.54, 7.04], [9.35, 2.39, 8.63], [1.53, 1.19, 9.63], [3.26, 8.94, 9.19], [7.12, 9.29, 10.1], [8.3, 1.27, 9.43], [9.12, 9.41, 9.67], [6.04, 0.76, 9.68], [2.52, 10.26, 10.06], [10.04, 3.36, 9.93], [5.94, 2.96, 10.01], [9.26, 7.38, 10.32], [1.59, 3.17, 10.6], [3.13, 7.12, 10.67], [4.11, 5.18, 10.4], [1.28, 5.75, 10.66], [1.41, 9.27, 11.03], [3.94, 0.55, 10.88], [10.34, 6.53, 11.36], [5.18, 4.01, 11.14], [9.27, 10.02, 11.71], [6.51, 0.93, 11.8], [9.12, 5.56, 12.2], [6.5, 4.78, 12.06], [7.01, 6.95, 12.17], [8.54, 3.48, 12.16], [7.82, 0.04, 12.58], [0.58, 7.41, 12.73], [4.26, 3.14, 12.42], [0.4, 3.26, 12.52], [4.77, 7.24, 12.52], [4.32, 0.97, 12.97], [0.82, 9.57, 13.06], [2.17, 1.36, 13.04], [2.98, 9.21, 13.3], [7.2, 9.11, 13.46], [8.5, 1.34, 13.55], [3.91, 7.88, 13.92], [1.31, 2.62, 13.9], [7.11, 6.54, 14.3], [8.59, 3.93, 14.3], [2.21, 3.93, 14.64], [3.02, 6.54, 14.64], [4.36, 4.36, 14.78], [0.88, 6.11, 14.78], [7.85, 5.23, 15.21], [4.83, 8.59, 15.21], [0.4, 1.87, 15.21], [0.74, 8.25, 15.21], [4.49, 2.21, 15.21], [6.97, 8.73, 15.64], [8.73, 1.74, 15.64], [9.16, 10.07, 15.78], [6.54, 0.4, 15.78], [6.54, 4.49, 16.11], [9.16, 5.98, 16.11], [5.23, 1.31, 16.52], [0.0, 9.16, 16.52], [3.93, 4.49, 16.92], [1.31, 5.98, 16.92], [3.93, 0.4, 17.26], [1.31, 10.07, 17.26], [1.74, 1.74, 17.39], [3.49, 8.73, 17.39], [2.62, 5.23, 17.83], [5.98, 2.21, 17.83], [9.73, 8.25, 17.83], [5.64, 8.59, 17.83], [10.07, 1.87, 17.83], [9.59, 6.11, 18.26], [6.11, 4.36, 18.26], [7.45, 6.54, 18.39], [8.25, 3.93, 18.39], [1.87, 3.93, 18.73], [3.36, 6.54, 18.73], [9.16, 2.62, 19.13], [6.54, 7.85, 19.13], [1.87, 1.31, 19.54], [3.36, 9.16, 19.54], [7.45, 9.16, 19.88], [8.25, 1.31, 19.88], [9.59, 9.59, 20.01], [6.11, 0.88, 20.01], [2.62, 10.47, 20.44], [10.07, 3.36, 20.44], [5.64, 7.11, 20.44], [5.98, 3.02, 20.44], [9.73, 7.45, 20.44], [1.74, 3.49, 20.87], [3.49, 6.97, 20.87], [3.93, 4.83, 21.01], [1.31, 5.64, 21.01], [1.32, 9.73, 21.37], [3.92, 0.76, 21.35], [10.46, 6.54, 21.76], [5.24, 3.92, 21.72], [9.26, 9.96, 22.15], [6.46, 0.52, 22.2], [9.14, 5.67, 22.51], [6.56, 4.84, 22.4], [6.92, 6.96, 22.64], [8.78, 3.53, 22.63], [7.88, 0.02, 23.08], [0.6, 7.45, 23.18], [4.57, 3.01, 23.07], [0.46, 3.51, 23.09], [4.78, 7.17, 22.98], [4.32, 0.83, 23.46], [0.88, 9.79, 23.48], [2.15, 1.36, 23.56], [3.0, 9.24, 23.5], [7.51, 9.06, 24.01], [8.44, 1.42, 23.97], [3.98, 8.03, 24.3], [1.32, 2.69, 24.4], [6.62, 6.29, 24.76], [8.57, 3.99, 24.77], [2.36, 3.87, 25.16], [3.07, 6.69, 25.0], [4.24, 4.79, 24.77], [0.64, 6.43, 25.2], [7.87, 5.38, 25.59], [5.02, 9.0, 25.27], [0.33, 1.89, 25.55], [0.88, 8.39, 25.94], [7.1, 8.94, 26.1], [8.72, 1.85, 26.06], [9.19, 10.12, 26.2], [6.62, 0.59, 26.2], [7.16, 4.56, 26.98], [9.07, 6.6, 25.93], [10.45, 9.33, 27.17], [9.49, 8.46, 28.37], [9.39, 7.97, 50.56], [10.4, 9.72, 49.27], [7.31, 7.97, 49.26], [2.37, 9.72, 48.74], [7.66, 9.71, 47.66], [2.06, 7.98, 47.14], [5.29, 9.71, 47.03], [10.16, 7.96, 46.41], [4.97, 7.97, 45.42], [0.03, 9.71, 44.8], [7.31, 7.97, 44.68], [2.38, 9.71, 44.11], [7.62, 9.72, 43.07], [2.08, 7.97, 42.49], [5.25, 9.71, 42.42], [10.19, 7.97, 41.85], [4.95, 7.96, 40.8], [0.01, 9.71, 40.24], [7.31, 7.97, 40.16], [2.38, 9.71, 39.59], [7.62, 9.72, 38.55], [2.08, 7.97, 37.97], [5.25, 9.71, 37.9], [10.19, 7.97, 37.33], [4.95, 7.96, 36.28], [0.01, 9.71, 35.72], [7.31, 7.97, 35.64], [2.38, 9.71, 35.07], [7.62, 9.72, 34.03], [2.08, 7.97, 33.45], [5.29, 9.71, 33.36], [10.17, 7.92, 32.79], [5.13, 8.07, 31.59], [0.03, 9.69, 31.18], [7.53, 7.98, 30.96], [2.35, 9.87, 29.98], [8.56, 9.65, 29.51], [2.04, 7.75, 29.03], [5.08, 9.72, 28.57], [4.02, 7.84, 27.64], [9.39, 4.48, 50.56], [10.4, 6.23, 49.27], [7.31, 4.48, 49.26], [2.37, 6.23, 48.74], [7.66, 6.22, 47.66], [2.06, 4.49, 47.14], [5.29, 6.22, 47.03], [10.16, 4.48, 46.41], [4.97, 4.48, 45.42], [0.03, 6.22, 44.8], [7.31, 4.48, 44.68], [2.38, 6.22, 44.11], [7.62, 6.23, 43.07], [2.08, 4.48, 42.49], [5.25, 6.22, 42.42], [10.19, 4.48, 41.85], [4.95, 4.47, 40.8], [0.01, 6.22, 40.24], [7.31, 4.48, 40.16], [2.38, 6.22, 39.59], [7.62, 6.23, 38.55], [2.08, 4.48, 37.97], [5.25, 6.22, 37.9], [10.19, 4.48, 37.33], [4.95, 4.47, 36.28], [0.01, 6.22, 35.72], [7.31, 4.48, 35.64], [2.38, 6.22, 35.07], [7.62, 6.23, 34.03], [2.07, 4.46, 33.48], [5.3, 6.28, 33.21], [10.17, 4.45, 32.78], [5.02, 4.45, 31.71], [0.05, 6.18, 31.2], [7.36, 4.43, 31.07], [2.44, 6.03, 30.59], [7.85, 6.17, 29.46], [2.01, 4.49, 28.83], [5.38, 6.2, 28.94], [5.38, 4.5, 27.43], [9.39, 0.99, 50.56], [10.4, 2.74, 49.27], [7.31, 0.99, 49.26], [2.37, 2.74, 48.74], [7.66, 2.73, 47.66], [2.06, 1.0, 47.14], [5.29, 2.73, 47.03], [10.16, 0.99, 46.41], [4.97, 0.99, 45.42], [0.03, 2.73, 44.8], [7.31, 0.99, 44.68], [2.38, 2.73, 44.11], [7.62, 2.74, 43.07], [2.08, 0.99, 42.49], [5.25, 2.73, 42.42], [10.19, 0.99, 41.85], [4.95, 0.99, 40.8], [0.01, 2.73, 40.24], [7.31, 0.99, 40.16], [2.38, 2.73, 39.59], [7.62, 2.74, 38.55], [2.08, 0.99, 37.97], [5.25, 2.73, 37.9], [10.19, 0.99, 37.33], [4.95, 0.99, 36.28], [0.01, 2.73, 35.72], [7.31, 0.99, 35.64], [2.38, 2.73, 35.07], [7.62, 2.74, 34.03], [2.09, 0.98, 33.46], [5.26, 2.81, 33.49], [10.18, 1.01, 32.78], [4.99, 1.08, 31.81], [0.05, 2.72, 31.16], [7.27, 1.06, 31.35], [2.22, 2.6, 29.99], [7.72, 2.53, 29.62], [1.34, 0.39, 28.07], [5.38, 2.6, 28.67], [4.9, 0.89, 26.88]], "relaxed_positions_A": [[9.67, 2.54, 7.04], [9.35, 2.39, 8.63], [1.53, 1.19, 9.63], [3.26, 8.94, 9.19], [7.12, 9.29, 10.1], [8.3, 1.27, 9.43], [9.12, 9.41, 9.67], [6.04, 0.76, 9.68], [2.52, 10.26, 10.06], [10.04, 3.36, 9.93], [5.94, 2.96, 10.01], [9.26, 7.38, 10.32], [1.59, 3.17, 10.6], [3.13, 7.12, 10.67], [4.11, 5.18, 10.4], [1.28, 5.75, 10.66], [1.41, 9.27, 11.03], [3.94, 0.55, 10.88], [10.34, 6.53, 11.36], [5.18, 4.01, 11.14], [9.27, 10.02, 11.71], [6.51, 0.93, 11.8], [9.12, 5.56, 12.2], [6.5, 4.78, 12.06], [7.01, 6.95, 12.17], [8.54, 3.48, 12.16], [7.82, 0.04, 12.58], [0.58, 7.41, 12.73], [4.26, 3.14, 12.42], [0.4, 3.26, 12.52], [4.77, 7.24, 12.52], [4.32, 0.97, 12.97], [0.82, 9.57, 13.06], [2.17, 1.36, 13.04], [2.98, 9.21, 13.3], [7.2, 9.11, 13.46], [8.5, 1.34, 13.55], [3.91, 7.88, 13.92], [1.31, 2.62, 13.9], [7.11, 6.54, 14.3], [8.59, 3.93, 14.3], [2.21, 3.93, 14.64], [3.02, 6.54, 14.64], [4.36, 4.36, 14.78], [0.88, 6.11, 14.78], [7.85, 5.23, 15.21], [4.83, 8.59, 15.21], [0.4, 1.87, 15.21], [0.74, 8.25, 15.21], [4.49, 2.21, 15.21], [6.97, 8.73, 15.64], [8.73, 1.74, 15.64], [9.16, 10.07, 15.78], [6.54, 0.4, 15.78], [6.54, 4.49, 16.11], [9.16, 5.98, 16.11], [5.23, 1.31, 16.52], [0.0, 9.16, 16.52], [3.93, 4.49, 16.92], [1.31, 5.98, 16.92], [3.93, 0.4, 17.26], [1.31, 10.07, 17.26], [1.74, 1.74, 17.39], [3.49, 8.73, 17.39], [2.62, 5.23, 17.83], [5.98, 2.21, 17.83], [9.73, 8.25, 17.83], [5.64, 8.59, 17.83], [10.07, 1.87, 17.83], [9.59, 6.11, 18.26], [6.11, 4.36, 18.26], [7.45, 6.54, 18.39], [8.25, 3.93, 18.39], [1.87, 3.93, 18.73], [3.36, 6.54, 18.73], [9.16, 2.62, 19.13], [6.54, 7.85, 19.13], [1.87, 1.31, 19.54], [3.36, 9.16, 19.54], [7.45, 9.16, 19.88], [8.25, 1.31, 19.88], [9.59, 9.59, 20.01], [6.11, 0.88, 20.01], [2.62, 10.47, 20.44], [10.07, 3.36, 20.44], [5.64, 7.11, 20.44], [5.98, 3.02, 20.44], [9.73, 7.45, 20.44], [1.74, 3.49, 20.87], [3.49, 6.97, 20.87], [3.93, 4.83, 21.01], [1.31, 5.64, 21.01], [1.31, 9.73, 21.36], [3.92, 0.76, 21.34], [10.46, 6.54, 21.76], [5.24, 3.92, 21.73], [9.25, 9.98, 22.12], [6.46, 0.52, 22.17], [9.14, 5.68, 22.51], [6.57, 4.86, 22.37], [6.91, 6.98, 22.66], [8.77, 3.54, 22.64], [7.87, 0.02, 23.07], [0.6, 7.47, 23.17], [4.59, 3.01, 23.08], [0.45, 3.53, 23.06], [4.78, 7.23, 22.95], [4.31, 0.84, 23.46], [0.87, 9.81, 23.49], [2.16, 1.39, 23.5], [2.97, 9.25, 23.48], [7.51, 9.06, 24.01], [8.41, 1.44, 23.96], [3.97, 8.05, 24.3], [1.32, 2.7, 24.37], [6.58, 6.28, 24.74], [8.59, 4.02, 24.76], [2.34, 3.89, 25.13], [3.04, 6.71, 24.96], [4.21, 4.82, 24.79], [0.62, 6.46, 25.19], [7.86, 5.4, 25.57], [5.01, 9.07, 25.21], [0.31, 1.86, 25.47], [0.84, 8.44, 25.84], [7.09, 8.97, 26.11], [8.71, 1.84, 26.06], [9.16, 10.14, 26.16], [6.63, 0.61, 26.12], [7.17, 4.58, 26.96], [9.04, 6.66, 25.86], [10.46, 9.35, 27.12], [9.5, 8.45, 28.3], [9.44, 7.95, 50.43], [10.45, 9.7, 49.14], [7.36, 7.95, 49.14], [2.43, 9.7, 48.62], [7.71, 9.69, 47.53], [2.12, 7.96, 47.02], [5.34, 9.69, 46.9], [10.21, 7.95, 46.28], [5.02, 7.95, 45.29], [0.08, 9.69, 44.68], [7.36, 7.95, 44.55], [2.43, 9.69, 43.98], [7.67, 9.7, 42.94], [2.13, 7.95, 42.36], [5.31, 9.69, 42.29], [10.24, 7.95, 41.73], [5.0, 7.94, 40.67], [0.06, 9.69, 40.12], [7.36, 7.95, 40.03], [2.43, 9.69, 39.46], [7.67, 9.7, 38.42], [2.13, 7.95, 37.84], [5.31, 9.69, 37.77], [10.24, 7.95, 37.21], [5.0, 7.94, 36.15], [0.06, 9.69, 35.6], [7.36, 7.95, 35.51], [2.43, 9.69, 34.94], [7.67, 9.7, 33.9], [2.13, 7.95, 33.31], [5.31, 9.68, 33.26], [10.23, 7.89, 32.71], [5.14, 8.05, 31.53], [0.07, 9.67, 31.07], [7.55, 7.96, 30.94], [2.31, 9.86, 29.91], [8.56, 9.64, 29.47], [2.09, 7.73, 28.87], [5.15, 9.69, 28.5], [4.13, 7.76, 27.62], [9.44, 4.46, 50.43], [10.45, 6.21, 49.14], [7.36, 4.46, 49.14], [2.43, 6.21, 48.62], [7.71, 6.2, 47.53], [2.12, 4.47, 47.02], [5.34, 6.2, 46.9], [10.21, 4.46, 46.28], [5.02, 4.46, 45.29], [0.08, 6.2, 44.68], [7.36, 4.46, 44.55], [2.43, 6.2, 43.98], [7.67, 6.21, 42.94], [2.13, 4.46, 42.36], [5.31, 6.2, 42.29], [10.24, 4.46, 41.73], [5.0, 4.46, 40.67], [0.06, 6.2, 40.12], [7.36, 4.46, 40.03], [2.43, 6.2, 39.46], [7.67, 6.21, 38.42], [2.13, 4.46, 37.84], [5.31, 6.2, 37.77], [10.24, 4.46, 37.21], [5.0, 4.46, 36.15], [0.06, 6.2, 35.6], [7.36, 4.46, 35.51], [2.43, 6.2, 34.94], [7.67, 6.21, 33.9], [2.13, 4.45, 33.33], [5.32, 6.25, 33.12], [10.23, 4.44, 32.68], [4.99, 4.4, 31.66], [0.08, 6.18, 31.07], [7.39, 4.41, 31.04], [2.45, 6.01, 30.48], [7.88, 6.14, 29.45], [2.06, 4.43, 28.75], [5.35, 6.14, 29.01], [5.39, 4.49, 27.43], [9.44, 0.97, 50.43], [10.45, 2.72, 49.14], [7.36, 0.97, 49.14], [2.43, 2.72, 48.62], [7.71, 2.72, 47.53], [2.12, 0.98, 47.02], [5.34, 2.71, 46.9], [10.21, 0.97, 46.28], [5.02, 0.97, 45.29], [0.08, 2.71, 44.68], [7.36, 0.97, 44.55], [2.43, 2.71, 43.98], [7.67, 2.72, 42.94], [2.13, 0.97, 42.36], [5.31, 2.71, 42.29], [10.24, 0.97, 41.73], [5.0, 0.97, 40.67], [0.06, 2.71, 40.12], [7.36, 0.97, 40.03], [2.43, 2.71, 39.46], [7.67, 2.72, 38.42], [2.13, 0.97, 37.84], [5.31, 2.71, 37.77], [10.24, 0.97, 37.21], [5.0, 0.97, 36.15], [0.06, 2.71, 35.6], [7.36, 0.97, 35.51], [2.43, 2.71, 34.94], [7.67, 2.72, 33.9], [2.11, 0.96, 33.32], [5.28, 2.77, 33.4], [10.22, 0.99, 32.69], [5.06, 1.04, 31.72], [0.1, 2.7, 31.05], [7.37, 1.03, 31.29], [2.29, 2.59, 30.0], [7.82, 2.54, 29.61], [1.36, 0.41, 27.98], [5.44, 2.55, 28.6], [4.92, 0.9, 26.84]], "largest_force_eV_per_A": 0.05}, "notes_on_the_results": {"warnings": ["Bi₄Ge₃O₁₂'s bare levels, and so the dipole, are those of its partly filled plane, and may be far from a real surface's. So may the line-up, where the crystals hardly bond.", "The joined cell has rearranged, moving an atom of S in GeS by 1.3 Å, and another search could end elsewhere.", "The crystals have begun to react or mix, and the values include that. These atoms have lost at least half of their shortest bonds to their own crystal, and are bonded to the other: 1 S of GeS (from Ge to Ge)."]}, "run_times": ["structure search with the learned potential PET-MAD and D3 (253 atoms): 995 s on 16 vCPUs (AMD EPYC).", "r²SCAN+rVV10 potentials and edges of a bulk crystal in our DFT code, 2 runs (8 to 38 atoms): 6 to 28 s each on 16 vCPUs (AMD EPYC, Intel Xeon).", "HSE06 band edges of a bulk crystal in our DFT code (38 atoms): 45 s on 60 vCPUs (AMD EPYC).", "HSE06 band edges of a bulk crystal in our DFT code (8 atoms): 6 s on 16 vCPUs (AMD EPYC).", "r²SCAN+rVV10 relaxation of a slab in our DFT code, 3 runs (120 to 253 atoms): 107 to 1,254 s each on 16 vCPUs (AMD EPYC).", "r²SCAN+rVV10 single point of a slab in our DFT code, 3 runs (120 to 253 atoms): 48 to 273 s each on 16 vCPUs (AMD EPYC)."]}